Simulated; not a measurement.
{"formula": "Mg2Zr3Au3", "space_group": "P6_3/mcm", "property": "Bader charges", "method": {"name": "r²SCAN, with Bader's analysis of the density", "program": "our DFT code", "known_error": "In our tests on over 100 crystals, our DFT code's and VASP's mean charges of an element differed by 0.01 e in the median, and by about 0.3 e at most, in perchlorates, where our DFT code's match a calculation with all the electrons."}, "notes": ["A Bader charge is not an oxidation state: in a salt it's usually smaller, and in an alloy it also counts how the atoms share the space.", "Our own script averages the atoms' charges, and gives any maximum of the density on a bond between two like atoms of a non-metal or metalloid to those atoms.", "Electrons between the atoms, as in an electride, count as an atom's unless the density has a maximum there.", "The values leave out spin–orbit coupling."], "structure": {"cell": {"a": 8.189, "c": 5.449}, "sites": [["Mg", "4d", "1/3", "2/3", 0], ["Zr", "6g", 0.2511, 0, 0.25], ["Au", "6g", 0.6031, 0, 0.25]], "relaxed_in": "r²SCAN", "starting_structure": "a guess, made by putting other elements into another crystal's structure, and relaxing or resizing it with learned potentials"}, "values": {"mean_charges_e": {"Mg": 1.56, "Zr": 1.42, "Au": -2.46}, "mean_basin_volumes_Å3": {"Mg": 5.8, "Zr": 17.1, "Au": 31.8}}, "ground_state": {"method": "r²SCAN", "program": "our DFT code", "energy_above_hull_meV_per_atom": 6, "magnetic_order": "none"}, "run_times": {"this_property": ["Our DFT code, r²SCAN single point with Bader charges (16 atoms, 324 k-points): 26 s on 4 vCPUs (AMD EPYC)."]}}